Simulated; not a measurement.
{"material": "C2/m CuAl(001) on P-4m2 InGaAs₂(100) [zincblende (110)]", "family": "metals on semiconductors and insulators", "design": {"substrate": "InGaAs2", "film": "CuAl", "fit": 1}, "method": "One abrupt interface between two stoichiometric slabs in vacuum, at 0 K, with the film strained to the substrate. Indices are on the axes of each space group's standard setting. Each crystal was relaxed beforehand in r²SCAN+rVV10 in VASP. The learned potential PET-MAD ranked its faces and endings, and with D3 chose the arrangement, and but for magnetic metals and some other magnets set the film's thinning and inner displacements and each slab's far face, which DFT holds as they are. r²SCAN+rVV10 in our DFT code (PAW, 480 eV, dipole correction) relaxed up to 6 Å on each side of the interface, and the same atoms of each slab alone, for up to three pairs of endings. The values are those of the pair with the highest work of separation less the cost of its two cuts, which is the potential's less what the bare slabs gain in DFT. Band edges are those of the unstrained bulk crystals in HSE06, plus any spin–orbit shift from r²SCAN in VASP, lined up by the atoms' potentials in each slab's middle, and followed to the interface along any field there.", "check_against_measurements": {"summary": "The barriers were compared with published measurements on 249 pairs, whatever face was measured and with a pair's two barriers related by its measured gap, and were 0.45 eV off for electrons and 0.53 for holes (root mean square), with the largest misses on wide gaps. Their differences between two substrates under one metal beat predicting none, though for electrons only narrowly without the gaps of over 5 eV, but those between two metals on one substrate didn't: they were 0.44 eV off against 0.38, though 70% of those measured at 0.2 eV or more had the right sign. The works were compared with those of 62 pairs, mostly from liquid drops on ceramics or glass and then raised by 28% (the median by which the solid metals' calculated surface energies exceed their liquids' measured surface tensions), and were 0.76 J/m² too high on average, most of all on nitrides, SiC and diamond, and their differences were worse than predicting none (1.04 against 0.54 J/m²). The dipole is unchecked. Where two metals' barriers were calculated to differ by 0.65 eV or more, the measured difference was typically a third of that, so a ranking of metals is the calculation's, and may not hold in real contacts. The 25 electron barriers that were calculated at 0.6 eV or less, with 1.5 eV or more for holes, were 0.5 eV too low on average. About a fifth of the library was added after this comparison: most of its magnets, ordered alloys and semimetals, every crystal of over 24 atoms, and those with Pr, Nd or a noble gas. Eleven electron barriers with those metals, seven of them Cr's, were then 0.77 eV off, or 0.43 without Cr on BN, which was 2.2 eV too low. Three more were stopped unfinished.", "properties": {"electron barrier": {"bar": "missed, with an error in a change of substrate of 0.63 eV, against a bar of 0.40 and 1.31 for predicting no change", "least_change_taken_as_resolved": "0.65 eV"}, "hole barrier": {"bar": "missed, with an error in a change of substrate of 0.80 eV, against a bar of 0.40 and 1.71 for predicting no change", "least_change_taken_as_resolved": "0.8 eV"}}, "failed": {"a barrier's change between two metals on one substrate": "an error of 0.44 eV, against a bar of 0.40 and 0.38 for predicting no change", "work of separation": "an error in a change of 1.04 J/m², against a bar of 0.45 and 0.54 for predicting no change"}}, "known_limit": "Against measurements of liquid metals on crystals with a gap, this method's works of separation did worse than predicting no change. They are those of ideal, clean faces, and can be many times the measured ones, above all on diamond, SiC and nitrides.", "warnings": ["Under this face, InGaAs₂'s ordered cell has planes with unlike shares of In and Ga, where a random alloy's are alike. So its bare levels and the values belong to this ordering and ending, and needn't be the alloy's.", "InGaAs₂ is a small ordered cell, which stands for a crystal whose mixed atoms are usually disordered. Its gap and band edges may differ from a random one's by a few tenths of an eV.", "Nothing tests how far the two crystals would react in time, or whether this interface could be grown. Other faces, endings or oxygen contents can give very different values."], "caution": "Some of these results are doubtful; see the notes after them.", "substrate": {"formula": "InGaAs2", "space_group": "P-4m2", "lattice_lengths_A": [4.129, 4.129, 5.929], "face": "(100)", "cells_in_the_ending": 1, "outer_planes_before_relaxing": "InAs, GaAs at 2.1 Å", "on_the_relaxed_bare_face": "each element's outermost atom lies at a depth of 0.0 Å for As, 0.6 Å for In and 2.2 Å for Ga", "hse06_gap_eV": 0.56, "r2scan_rvv10_gap_without_spin_orbit_coupling_eV": 0.33, "spin_orbit_coupling_included": true, "bare_ionisation_energy_eV": 4.96, "bare_electron_affinity_eV": 4.4}, "film": {"formula": "CuAl", "space_group": "C2/m", "lattice_lengths_A": [11.932, 4.062, 6.834], "face": "(001)", "cells_in_the_ending": 1, "outer_planes_before_relaxing": "Cu₂, Al₂ at 1.4 Å, Al at 1.7 Å, Cu₂ at 3.0 Å", "on_the_relaxed_bare_face": "each element's outermost atom lies at a depth of 0.0 Å for Cu and 1.0 Å for Al", "note": "The lattice lengths are the unstrained crystal's, and the bare levels the strained film's.", "bare_work_function_eV": 4.48}, "fit": "2 cells of CuAl(001) on 2 of InGaAs₂(100), with [010] along [010], in 49.0 Å² and 108 atoms; the film is strained by +1.6% and −0.6% in the plane and −0.1% along its normal", "values": {"electron_barrier_eV": -0.0, "hole_barrier_eV": 0.56, "work_of_separation_J_per_m2": 1.72, "shortest_distance_across_A": 2.4, "interface_dipole_eV": 0.09}, "standard_errors": {"work_of_separation_J_per_m2": 0.01, "electron_barrier_eV": 0.2, "hole_barrier_eV": 0.2, "interface_dipole_eV": 0.25, "shortest_distance_across_A": 0.01}, "definitions": {"electron_barrier_eV": "The substrate's conduction edge less the Fermi level.", "hole_barrier_eV": "The Fermi level less the substrate's valence edge.", "work_of_separation_J_per_m2": "The energy to part the interface into two relaxed slabs, with the film still strained.", "shortest_distance_across_A": "The shortest distance between an atom of the substrate and one of the film.", "interface_dipole_eV": "How far joining raises the film's levels against the substrate's, from where a common vacuum level puts them.", "standard_errors": "Rough allowances for tied endings, a field in a slab, charge in r²SCAN's bands or a semimetal's gap on the k-mesh. They aren't statistical, and leave out the method's own error."}, "search": ["the learned potential PET-MAD, with D3's dispersion, relaxed 96 placings of 6 pairs of endings, and has a work of separation of 1.79 J/m² for this one", "InGaAs₂ ends, before relaxing and in one cell of its face, in InAs, GaAs at 2.1 Å", "CuAl ends, before relaxing and in one cell of its face, in Cu₂, Al₂ at 1.4 Å, Al at 1.7 Å, Cu₂ at 3.0 Å", "InGaAs₂'s indices are on its ordered cell's axes, and its (100) is the (110) face of its parent zincblende"], "other_endings": ["in the same DFT with InGaAs₂ ending in GaAs, InAs at 2.1 Å, which ranks 0.10 J/m² behind: electron barrier −0.16 eV, hole barrier 0.71 eV, dipole +0.02 eV and work of separation 1.62 J/m², with a bare ionisation energy of 5.18 eV for InGaAs₂ and Cu–As nearest across (its joined cell's furthest atom, of As, moved 0.99 Å; less sure, for charge in r²SCAN's own bands and a negative barrier)", "in the same DFT with CuAl ending in Cu₂, CuAl₂ at 1.3 Å, Cu₂ at 2.7 Å, which ranks 0.12 J/m² behind: electron barrier 0.01 eV, hole barrier 0.55 eV, dipole +0.39 eV and work of separation 1.70 J/m², with a bare work function of 4.80 eV for CuAl and Cu–As nearest across (its joined cell's furthest atom, of In, moved 0.64 Å; less sure, for charge in r²SCAN's own bands)", "another pair of endings ties with the first, in this ranking or in the potential's alone, so its values could have come first"], "bonding": "shortest distance across 2.40 Å (Cu–As, the film's atom first); contacts within 1.17 times their covalent radii and 0.7 Å of both atoms' shortest: Cu–As 8.2 per nm² at 2.40–2.50 Å, Cu–In 8.2 per nm² at 2.67–2.70 Å, Al–In 4.1 per nm² at 2.86 Å", "structure": {"cell_A": [[4.129, 0.0, 0.0], [0.0, 11.858, 0.0], [0.0, 0.0, 53.76]], "symbols": "Ga As In As Ga As In As Ga As In As Ga As In As Ga As In As Ga As In As Ga As In As Ga As In As Ga As In As Ga As In As Ga As In As Ga As In As Al Cu Al Cu Cu Al Al Al Cu Cu Al Cu Al Cu Cu Al Al Al Cu Cu Al Cu Al Cu Cu Al Al Al Cu Cu Al Cu Al Cu Cu Al Al Al Cu Cu Al Cu Al Cu Cu Al Al Al Cu Cu Al Cu Al Cu Cu Al Al Al Cu Cu", "substrate_atoms": 48, "positions_from_the_learned_potential_A": [[2.06, 2.57, 7.66], [4.12, 1.47, 6.89], [0.0, 0.03, 9.13], [2.06, 4.35, 9.32], [2.07, 2.94, 11.36], [0.0, 1.56, 11.3], [0.0, 0.0, 13.4], [2.06, 4.33, 13.4], [2.06, 2.96, 15.46], [0.0, 1.6, 15.46], [0.0, 0.0, 17.53], [2.06, 4.33, 17.53], [2.06, 2.96, 19.59], [0.0, 1.6, 19.59], [0.0, 0.0, 21.66], [2.06, 4.33, 21.66], [2.06, 2.96, 23.72], [0.0, 1.6, 23.72], [4.09, 0.01, 25.79], [2.11, 4.35, 25.76], [1.93, 3.02, 27.82], [4.03, 1.63, 27.85], [0.42, 0.31, 30.05], [1.53, 4.31, 29.9], [2.06, 8.5, 7.66], [4.12, 7.4, 6.89], [0.0, 5.96, 9.13], [2.06, 10.27, 9.32], [2.07, 8.87, 11.36], [0.0, 7.49, 11.3], [0.0, 5.93, 13.4], [2.06, 10.26, 13.4], [2.06, 8.89, 15.46], [0.0, 7.53, 15.46], [0.0, 5.93, 17.53], [2.06, 10.26, 17.53], [2.06, 8.89, 19.59], [0.0, 7.53, 19.59], [0.0, 5.93, 21.66], [2.06, 10.26, 21.66], [2.06, 8.89, 23.72], [0.0, 7.53, 23.72], [0.05, 5.94, 25.79], [2.03, 10.28, 25.77], [2.21, 8.95, 27.82], [0.11, 7.56, 27.86], [3.72, 6.24, 30.05], [2.61, 10.23, 29.9], [1.04, 4.53, 46.87], [3.11, 5.92, 46.86], [3.11, 1.35, 46.71], [3.11, 3.73, 45.73], [1.04, 2.2, 45.69], [3.11, 6.03, 44.38], [1.05, 4.01, 44.14], [3.11, 2.05, 43.9], [1.04, 5.88, 42.67], [3.11, 4.29, 42.65], [1.05, 0.7, 41.39], [3.11, 2.11, 41.37], [1.05, 3.53, 41.34], [1.05, 5.84, 40.1], [3.11, 4.25, 40.03], [3.11, 2.16, 38.78], [3.11, 6.1, 38.57], [1.05, 4.11, 38.35], [1.05, 2.02, 37.1], [3.11, 0.43, 37.03], [3.12, 2.75, 35.79], [1.04, 4.17, 35.78], [3.11, 5.59, 35.76], [1.06, 2.02, 34.49], [3.12, 0.4, 34.48], [1.06, 4.24, 33.23], [3.16, 2.15, 32.9], [3.08, 6.16, 32.85], [3.23, 4.09, 31.58], [1.11, 2.45, 31.53], [3.11, 10.46, 46.87], [1.04, 11.85, 46.86], [1.04, 7.28, 46.71], [1.04, 9.65, 45.73], [3.11, 8.13, 45.69], [1.05, 0.1, 44.38], [3.11, 9.94, 44.14], [1.05, 7.98, 43.9], [3.11, 11.81, 42.67], [1.05, 10.22, 42.65], [3.11, 6.62, 41.39], [1.05, 8.04, 41.37], [3.11, 9.46, 41.34], [3.11, 11.77, 40.1], [1.05, 10.18, 40.03], [1.05, 8.09, 38.78], [1.05, 0.17, 38.57], [3.11, 10.04, 38.35], [3.11, 7.95, 37.1], [1.05, 6.36, 37.03], [1.04, 8.68, 35.79], [3.11, 10.1, 35.78], [1.05, 11.52, 35.76], [3.09, 7.95, 34.49], [1.03, 6.33, 34.48], [3.09, 10.17, 33.23], [1.0, 8.08, 32.9], [1.07, 0.23, 32.85], [0.92, 10.02, 31.58], [3.04, 8.38, 31.53]], "relaxed_positions_A": [[2.06, 2.57, 7.66], [4.12, 1.47, 6.89], [0.0, 0.03, 9.13], [2.06, 4.35, 9.32], [2.07, 2.94, 11.36], [0.0, 1.56, 11.3], [0.0, 0.0, 13.4], [2.06, 4.33, 13.4], [2.06, 2.96, 15.46], [0.0, 1.6, 15.46], [0.0, 0.0, 17.53], [2.06, 4.33, 17.53], [2.06, 2.96, 19.59], [0.0, 1.6, 19.59], [0.0, 0.0, 21.66], [2.06, 4.33, 21.66], [2.06, 2.96, 23.72], [0.0, 1.6, 23.72], [4.09, 0.0, 25.79], [2.1, 4.34, 25.76], [1.94, 3.01, 27.82], [4.04, 1.61, 27.85], [0.42, 0.34, 30.1], [1.53, 4.31, 29.88], [2.06, 8.5, 7.66], [4.12, 7.4, 6.89], [0.0, 5.96, 9.13], [2.06, 10.27, 9.32], [2.07, 8.87, 11.36], [0.0, 7.49, 11.3], [0.0, 5.93, 13.4], [2.06, 10.26, 13.4], [2.06, 8.89, 15.46], [0.0, 7.53, 15.46], [0.0, 5.93, 17.53], [2.06, 10.26, 17.53], [2.06, 8.89, 19.59], [0.0, 7.53, 19.59], [0.0, 5.93, 21.66], [2.06, 10.26, 21.66], [2.06, 8.89, 23.72], [0.0, 7.53, 23.72], [0.04, 5.93, 25.79], [2.03, 10.27, 25.76], [2.2, 8.94, 27.82], [0.09, 7.54, 27.85], [3.73, 6.27, 30.1], [2.61, 10.24, 29.88], [1.04, 4.57, 46.93], [3.1, 5.95, 46.93], [3.1, 1.38, 46.78], [3.1, 3.76, 45.79], [1.04, 2.24, 45.76], [3.11, 6.06, 44.44], [1.04, 4.05, 44.2], [3.11, 2.09, 43.96], [1.04, 5.92, 42.74], [3.11, 4.32, 42.71], [1.04, 0.73, 41.46], [3.11, 2.14, 41.43], [1.04, 3.56, 41.41], [1.04, 5.88, 40.17], [3.11, 4.28, 40.1], [3.1, 2.19, 38.85], [3.11, 6.14, 38.63], [1.04, 4.15, 38.41], [1.04, 2.06, 37.16], [3.11, 0.46, 37.1], [3.11, 2.76, 35.84], [1.04, 4.2, 35.83], [3.1, 5.63, 35.82], [1.06, 2.05, 34.51], [3.12, 0.42, 34.52], [1.03, 4.27, 33.26], [3.15, 2.15, 32.91], [3.08, 6.17, 32.88], [3.2, 4.1, 31.6], [1.11, 2.48, 31.55], [3.1, 10.5, 46.93], [1.04, 11.88, 46.93], [1.04, 7.31, 46.78], [1.04, 9.69, 45.79], [3.1, 8.16, 45.76], [1.04, 0.13, 44.44], [3.11, 9.98, 44.2], [1.04, 8.02, 43.96], [3.1, 11.85, 42.74], [1.04, 10.25, 42.71], [3.11, 6.66, 41.46], [1.04, 8.07, 41.43], [3.11, 9.49, 41.41], [3.11, 11.81, 40.17], [1.04, 10.21, 40.1], [1.04, 8.12, 38.85], [1.04, 0.21, 38.63], [3.11, 10.08, 38.41], [3.11, 7.98, 37.16], [1.04, 6.39, 37.1], [1.04, 8.69, 35.84], [3.11, 10.13, 35.83], [1.05, 11.56, 35.82], [3.09, 7.98, 34.51], [1.03, 6.35, 34.52], [3.11, 10.2, 33.26], [1.0, 8.08, 32.91], [1.07, 0.24, 32.88], [0.95, 10.03, 31.6], [3.04, 8.41, 31.55]], "largest_force_eV_per_A": 0.012}, "notes_on_the_results": {"warnings": ["The Fermi level has reached r²SCAN's own conduction band, whose carriers hold it back, so the barriers are less sure. The edges are read just behind the relaxed atoms.", "A negative barrier's size isn't reliable, since the edges were corrected after the charge had settled, and the k-mesh misses the band's extremum. It means that there is little or no barrier, and that the other is about the gap."]}, "run_times": ["structure search with the learned potential PET-MAD and D3 (108 atoms): 312 s on 16 vCPUs (AMD EPYC).", "r²SCAN+rVV10 potentials and edges of a bulk crystal in our DFT code (4 atoms): 6 s on 16 vCPUs (AMD EPYC).", "HSE06 band edges of a bulk crystal in our DFT code (4 atoms): 7 s on 16 vCPUs (AMD EPYC).", "r²SCAN+rVV10 relaxation of a slab in our DFT code, 7 runs (48 to 108 atoms): 34 to 502 s each on 16 vCPUs (Intel Xeon).", "r²SCAN+rVV10 single point of a slab in our DFT code, 7 runs (48 to 108 atoms): 116 to 616 s each on 16 vCPUs (AMD EPYC, Intel Xeon)."]}